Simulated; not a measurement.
{"material": "Fm-3m TiN(100) on I4/mcm KN₃(001)", "family": "metals on semiconductors and insulators", "design": {"substrate": "KN3", "film": "TiN", "fit": 1}, "method": "One abrupt interface between two stoichiometric slabs in vacuum, at 0 K, with the film strained to the substrate. Indices are on the axes of each space group's standard setting. Each crystal was relaxed beforehand in r²SCAN+rVV10 in VASP. The learned potential PET-MAD ranked its faces and endings, and with D3 chose the arrangement, and but for magnetic metals and some other magnets set the film's thinning and inner displacements and each slab's far face, which DFT holds as they are. r²SCAN+rVV10 in our DFT code (PAW, 480 eV, dipole correction) relaxed up to 6 Å on each side of the interface, and the same atoms of each slab alone, for up to three pairs of endings. The values are those of the pair with the highest work of separation less the cost of its two cuts, which is the potential's less what the bare slabs gain in DFT. Band edges are those of the unstrained bulk crystals in HSE06, plus any spin–orbit shift from r²SCAN in VASP, lined up by the atoms' potentials in each slab's middle, and followed to the interface along any field there.", "check_against_measurements": {"summary": "The barriers were compared with published measurements on 249 pairs, whatever face was measured and with a pair's two barriers related by its measured gap, and were 0.45 eV off for electrons and 0.53 for holes (root mean square), with the largest misses on wide gaps. Their differences between two substrates under one metal beat predicting none, though for electrons only narrowly without the gaps of over 5 eV, but those between two metals on one substrate didn't: they were 0.44 eV off against 0.38, though 70% of those measured at 0.2 eV or more had the right sign. The works were compared with those of 62 pairs, mostly from liquid drops on ceramics or glass and then raised by 28% (the median by which the solid metals' calculated surface energies exceed their liquids' measured surface tensions), and were 0.76 J/m² too high on average, most of all on nitrides, SiC and diamond, and their differences were worse than predicting none (1.04 against 0.54 J/m²). The dipole is unchecked. Where two metals' barriers were calculated to differ by 0.65 eV or more, the measured difference was typically a third of that, so a ranking of metals is the calculation's, and may not hold in real contacts. The 25 electron barriers that were calculated at 0.6 eV or less, with 1.5 eV or more for holes, were 0.5 eV too low on average. About a fifth of the library was added after this comparison: most of its magnets, ordered alloys and semimetals, every crystal of over 24 atoms, and those with Pr, Nd or a noble gas. Eleven electron barriers with those metals, seven of them Cr's, were then 0.77 eV off, or 0.43 without Cr on BN, which was 2.2 eV too low. Three more were stopped unfinished.", "properties": {"electron barrier": {"bar": "missed, with an error in a change of substrate of 0.63 eV, against a bar of 0.40 and 1.31 for predicting no change", "least_change_taken_as_resolved": "0.65 eV"}, "hole barrier": {"bar": "missed, with an error in a change of substrate of 0.80 eV, against a bar of 0.40 and 1.71 for predicting no change", "least_change_taken_as_resolved": "0.8 eV"}}, "failed": {"a barrier's change between two metals on one substrate": "an error of 0.44 eV, against a bar of 0.40 and 0.38 for predicting no change", "work of separation": "an error in a change of 1.04 J/m², against a bar of 0.45 and 0.54 for predicting no change"}}, "known_limit": "Against measurements of liquid metals on crystals with a gap, this method's works of separation did worse than predicting no change. They are those of ideal, clean faces, and can be many times the measured ones, above all on diamond, SiC and nitrides.", "warnings": ["Nothing tests how far the two crystals would react in time, or whether this interface could be grown. Other faces, endings or oxygen contents can give very different values."], "caution": "Some of these results are doubtful; see the notes after them.", "substrate": {"formula": "KN3", "space_group": "I4/mcm", "lattice_lengths_A": [6.058, 6.058, 6.907], "face": "(001)", "cells_in_the_ending": 1, "outer_planes_before_relaxing": "N₃, K₂ at 1.7 Å (the cut goes through a plane of N₆, and leaves it partly filled, with N₃)", "on_the_relaxed_bare_face": "each element's outermost atom lies at a depth of 0.0 Å for N and 1.4 Å for K", "hse06_gap_eV": 5.52, "r2scan_rvv10_gap_without_spin_orbit_coupling_eV": 4.62, "spin_orbit_coupling_included": false, "bare_ionisation_energy_eV": 6.9, "bare_electron_affinity_eV": 1.38}, "film": {"formula": "TiN", "space_group": "Fm-3m", "lattice_lengths_A": [4.233, 4.233, 4.233], "face": "(100)", "cells_in_the_ending": 1, "outer_planes_before_relaxing": "TiN, TiN at 2.1 Å", "on_the_relaxed_bare_face": "each element's outermost atom lies at a depth of 0.0 Å for N and 0.2 Å for Ti", "note": "The lattice lengths are the unstrained crystal's, and the bare levels the strained film's.", "bare_work_function_eV": 2.82}, "fit": "4 cells of TiN(100) on 1 of KN₃(001), with [01-1] along [010], in 36.7 Å² and 96 atoms; the film is strained by +1.2% and +1.2% in the plane and −0.2% along its normal", "values": {"electron_barrier_eV": 1.09, "hole_barrier_eV": 4.43, "work_of_separation_J_per_m2": 0.41, "shortest_distance_across_A": 2.44, "interface_dipole_eV": 0.35}, "standard_errors": {}, "definitions": {"electron_barrier_eV": "The substrate's conduction edge less the Fermi level.", "hole_barrier_eV": "The Fermi level less the substrate's valence edge.", "work_of_separation_J_per_m2": "The energy to part the interface into two relaxed slabs, with the film still strained.", "shortest_distance_across_A": "The shortest distance between an atom of the substrate and one of the film.", "interface_dipole_eV": "How far joining raises the film's levels against the substrate's, from where a common vacuum level puts them."}, "search": ["the learned potential PET-MAD, with D3's dispersion, relaxed 32 placings, and has a work of separation of 0.70 J/m² for this one", "KN₃ ends, before relaxing and in one cell of its face, in N₃, K₂ at 1.7 Å (the cut goes through a plane of N₆, and leaves it partly filled, with N₃)", "TiN ends, before relaxing and in one cell of its face, in TiN, TiN at 2.1 Å"], "other_endings": [], "bonding": "shortest distance across 2.44 Å (Ti–N, the film's atom first); contacts within 1.17 times their covalent radii and 0.7 Å of both atoms' shortest: Ti–N 5.4 per nm² at 2.44–2.47 Å, Ti–K 5.4 per nm² at 4.14–4.15 Å", "structure": {"cell_A": [[6.058, 0.0, 0.0], [0.0, 6.058, 0.0], [0.0, 0.0, 48.0]], "symbols": "N N N K K N N N N N N K K N N N N N N K K N N N N N N K K N N N N N N K K N N N N N N K K N N N Ti N Ti N Ti N Ti N Ti N Ti N Ti N Ti N Ti N Ti N Ti N Ti N Ti N Ti N Ti N Ti N Ti N Ti N Ti N Ti N Ti N Ti N Ti N Ti N", "substrate_atoms": 48, "positions_from_the_learned_potential_A": [[0.01, 3.03, 7.36], [5.23, 3.86, 7.35], [0.84, 2.2, 7.36], [3.04, 3.03, 8.78], [6.06, 0.0, 8.78], [3.03, 0.0, 10.58], [6.06, 3.03, 10.49], [2.2, 0.83, 10.58], [3.86, 5.23, 10.57], [5.23, 2.2, 10.49], [0.83, 3.86, 10.49], [0.0, 0.0, 12.29], [3.03, 3.03, 12.29], [0.0, 3.03, 14.04], [3.03, 0.0, 14.04], [5.22, 3.86, 14.04], [0.84, 2.19, 14.04], [2.19, 5.22, 14.04], [3.86, 0.84, 14.04], [3.03, 3.03, 15.76], [0.0, 0.0, 15.76], [3.03, 0.0, 17.49], [0.0, 3.03, 17.49], [2.19, 0.84, 17.49], [3.86, 5.22, 17.49], [5.22, 2.19, 17.49], [0.84, 3.86, 17.49], [0.0, 0.0, 19.22], [3.03, 3.03, 19.22], [0.0, 3.03, 20.94], [3.03, 0.0, 20.94], [5.22, 3.86, 20.94], [0.84, 2.19, 20.94], [2.19, 5.22, 20.94], [3.86, 0.84, 20.94], [3.02, 3.03, 22.6], [6.06, 0.0, 22.64], [3.02, 0.0, 24.49], [6.03, 3.04, 24.54], [2.15, 0.8, 24.55], [3.88, 5.27, 24.44], [5.23, 2.18, 24.51], [0.77, 3.9, 24.58], [6.05, 0.01, 26.22], [3.02, 3.06, 25.97], [3.49, 0.03, 27.74], [3.5, 4.91, 27.79], [3.54, 1.2, 27.79], [5.03, 3.06, 40.48], [3.51, 4.57, 40.65], [3.51, 4.57, 38.49], [5.03, 3.06, 38.51], [5.02, 3.06, 36.42], [3.51, 4.57, 36.39], [3.51, 4.57, 34.28], [5.02, 3.06, 34.32], [4.99, 3.06, 32.2], [3.51, 4.57, 32.18], [3.51, 4.56, 30.15], [5.03, 3.06, 30.05], [2.0, 3.06, 40.48], [0.48, 4.57, 40.65], [0.48, 4.57, 38.49], [2.0, 3.06, 38.51], [1.99, 3.06, 36.42], [0.48, 4.57, 36.39], [0.48, 4.57, 34.28], [1.99, 3.06, 34.32], [2.03, 3.06, 32.2], [0.48, 4.57, 32.2], [0.48, 4.57, 30.24], [1.98, 3.06, 30.04], [5.03, 0.03, 40.48], [3.51, 1.54, 40.65], [3.51, 1.54, 38.49], [5.03, 0.03, 38.51], [5.02, 0.03, 36.42], [3.51, 1.54, 36.39], [3.51, 1.54, 34.27], [5.03, 0.03, 34.32], [4.99, 0.03, 32.21], [3.51, 1.54, 32.18], [3.51, 1.55, 30.14], [5.05, 0.03, 30.08], [2.0, 0.03, 40.48], [0.48, 1.54, 40.65], [0.48, 1.54, 38.49], [2.0, 0.03, 38.51], [1.99, 0.03, 36.42], [0.48, 1.54, 36.39], [0.48, 1.55, 34.28], [1.99, 0.03, 34.32], [2.02, 0.03, 32.21], [0.48, 1.54, 32.2], [0.48, 1.55, 30.24], [1.97, 0.03, 30.08]], "relaxed_positions_A": [[0.01, 3.03, 7.36], [5.23, 3.86, 7.35], [0.84, 2.2, 7.36], [3.04, 3.03, 8.78], [6.06, 0.0, 8.78], [3.03, 0.0, 10.58], [6.06, 3.03, 10.49], [2.2, 0.83, 10.58], [3.86, 5.23, 10.57], [5.23, 2.2, 10.49], [0.83, 3.86, 10.49], [0.0, 0.0, 12.29], [3.03, 3.03, 12.29], [0.0, 3.03, 14.04], [3.03, 0.0, 14.04], [5.22, 3.86, 14.04], [0.84, 2.19, 14.04], [2.19, 5.22, 14.04], [3.86, 0.84, 14.04], [3.03, 3.03, 15.76], [0.0, 0.0, 15.76], [3.03, 0.0, 17.49], [0.0, 3.03, 17.49], [2.19, 0.84, 17.49], [3.86, 5.22, 17.49], [5.22, 2.19, 17.49], [0.84, 3.86, 17.49], [0.0, 0.0, 19.22], [3.03, 3.03, 19.22], [0.0, 3.03, 20.94], [3.03, 0.0, 20.94], [5.22, 3.86, 20.94], [0.84, 2.19, 20.94], [2.19, 5.22, 20.94], [3.86, 0.84, 20.94], [3.01, 3.03, 22.67], [6.05, 0.01, 22.71], [2.99, 0.01, 24.42], [6.01, 3.04, 24.44], [2.13, 0.81, 24.47], [3.85, 5.26, 24.38], [5.2, 2.19, 24.43], [0.76, 3.9, 24.46], [6.05, 0.02, 26.39], [2.93, 3.05, 26.02], [3.51, 0.02, 27.69], [3.5, 4.91, 27.74], [3.57, 1.19, 27.72], [5.04, 3.05, 40.46], [3.53, 4.57, 40.63], [3.52, 4.57, 38.47], [5.04, 3.06, 38.49], [5.04, 3.06, 36.4], [3.52, 4.57, 36.37], [3.52, 4.57, 34.26], [5.04, 3.06, 34.3], [5.02, 3.06, 32.2], [3.52, 4.57, 32.17], [3.52, 4.55, 30.16], [5.05, 3.06, 30.05], [2.01, 3.05, 40.46], [0.5, 4.57, 40.63], [0.49, 4.57, 38.47], [2.01, 3.06, 38.49], [2.01, 3.06, 36.4], [0.49, 4.57, 36.37], [0.49, 4.57, 34.27], [2.01, 3.06, 34.3], [2.03, 3.06, 32.2], [0.49, 4.57, 32.17], [0.49, 4.57, 30.21], [2.0, 3.06, 30.05], [5.04, 0.03, 40.46], [3.53, 1.54, 40.63], [3.52, 1.54, 38.47], [5.04, 0.03, 38.49], [5.04, 0.03, 36.4], [3.52, 1.54, 36.37], [3.52, 1.54, 34.26], [5.04, 0.03, 34.3], [5.02, 0.03, 32.2], [3.52, 1.54, 32.17], [3.53, 1.56, 30.16], [5.06, 0.03, 30.07], [2.01, 0.03, 40.46], [0.5, 1.54, 40.63], [0.49, 1.54, 38.47], [2.01, 0.03, 38.49], [2.01, 0.03, 36.4], [0.49, 1.54, 36.37], [0.49, 1.54, 34.27], [2.01, 0.03, 34.3], [2.02, 0.03, 32.2], [0.49, 1.54, 32.17], [0.5, 1.55, 30.21], [1.99, 0.03, 30.08]], "largest_force_eV_per_A": 0.025}, "notes_on_the_results": {"warnings": ["KN₃'s bare levels, and so the dipole, are those of its partly filled plane, and may be far from a real surface's. So may the line-up, where the crystals hardly bond.", "The joined cell has rearranged, moving an atom of N in KN₃ by 1.4 Å, and another search could end elsewhere."]}, "run_times": ["structure search with the learned potential PET-MAD and D3 (96 atoms): 164 s on 16 vCPUs (Intel Xeon).", "r²SCAN+rVV10 potentials and edges of a bulk crystal in our DFT code (8 atoms): 4 s on 16 vCPUs (AMD EPYC).", "HSE06 band edges of a bulk crystal in our DFT code (8 atoms): 11 s on 16 vCPUs (AMD EPYC).", "r²SCAN+rVV10 relaxation of a slab in our DFT code, 3 runs (48 to 96 atoms): 60 to 605 s each on 16 vCPUs (Intel Xeon).", "r²SCAN+rVV10 single point of a slab in our DFT code, 3 runs (48 to 96 atoms): 69 to 249 s each on 16 vCPUs (Intel Xeon)."]}